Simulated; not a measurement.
{"formula": "FrRb2As", "space_group": "Cmcm", "property": "relaxed structure and formation energy", "method": {"name": "r²SCAN+rVV10", "program": "dft", "known_error": "On compounds with a large volume per atom in our tests, it missed measured formation enthalpies by 0.06 eV per atom and volumes by 1.7% on average."}, "notes": ["A learned potential took the relaxation's first steps, and DFT finished it. No distortion of lower symmetry was looked for, except any that an order of spins or orbitals brings, so the crystal may be unstable against one.", "The values with spin–orbit coupling rest on a further run, with no atom moved. All the others leave it out.", "The hull is built from a list of measured and predicted phases of these elements, in the same method. Most of those were relaxed by a learned potential and then loosely by DFT, which in a few left the potential's cell as it was.", "The states at the Fermi level are averaged over about 0.1 eV.", "Our list of phases has no other structure of this formula, so none was compared.", "Nearly all the compounds of Fr from which the hull is built are copies of like elements' compounds, so a missing competing phase is likelier than usual.", "Francium has no stable isotope, so this crystal is radioactive."], "caution": "Some of these results are doubtful; see the notes after them.", "structure": {"cell": {"a": 5.718, "b": 12.837, "c": 10.392}, "sites": [["Fr", "4c", 0, 0.0593, 0.25], ["Rb", "8f", 0, 0.3375, 0.0673], ["As", "4c", 0, 0.7571, 0.25]], "relaxed_in": "r²SCAN+rVV10", "before_relaxation": {"source": "a guess, made by putting other elements into another crystal's structure, with its cell estimated from like compounds, by learned potentials and a fit to DFT's volumes", "space_group": "Cmcm", "cell": {"a": 5.814, "b": 12.603, "c": 10.944}, "sites": [["Fr", "4c", 0, 0.0351, 0.25], ["Rb", "8f", 0, 0.3281, 0.0737], ["As", "4c", 0, 0.7241, 0.25]]}}, "values": {"formation_energy_eV_per_atom": -0.377, "energy_above_hull_meV_per_atom": 34, "band_gap_eV": 0.0, "states_at_fermi_level_per_eV_per_atom": 0.12, "unenhanced_sommerfeld_coefficient_mJ_per_K2_per_mol_of_atoms": 0.29, "density_g_per_cm3": 4.08, "volume_Å3_per_atom": 47.68, "magnetic_order": "none", "formation_energy_with_spin_orbit_eV_per_atom": -0.383, "band_gap_with_spin_orbit_eV": 0.0, "states_at_fermi_level_with_spin_orbit_per_eV_per_atom": 0.1, "dimensions_of_bonding": 3, "is_polar": false, "nearest_neighbours_Å": {"Rb–As": 3.51, "Fr–As": 3.82}, "neighbours": {"Fr": "3 As (2 at 3.82 and 1 at 3.88 Å) [distorted FrAs₃ trigonal plane]", "Rb": "3 As (1 at 3.51 and 2 at 3.58 Å) [RbAs₃, with angles of 106 and 113°]", "As": "6 Rb (2 at 3.51 and 4 at 3.58 Å) and 3 Fr (2 at 3.82 and 1 at 3.88 Å)"}, "shortest_distances_of_other_pairs_Å": {"Rb–Rb": 3.8}, "lowest_mixture_of_other_formulas": [{"formula": "Fr2RbAs", "space_group": "P6_3/mmc", "share_of_atoms": 0.5, "formation_energy_eV_per_atom": -0.402, "structure_is_by_analogy": true}, {"formula": "Rb3As", "space_group": "P6_3cm", "share_of_atoms": 0.5, "formation_energy_eV_per_atom": -0.42, "structure_is_by_analogy": true}], "energy_above_that_mixture_meV_per_atom": 34}, "notes_on_the_results": {"notes": ["The crystal's relaxation moved far from the starting structure.", "The formation energy is relative to bcc Fr (a calculated form, as the solid has never been made), bcc Rb and grey As.", "No moments survive from a start with parallel spins.", "It has no gap, as the valence and conduction bands overlap, by at least 0.25 eV.", "With spin–orbit coupling it has no gap, as the valence and conduction bands overlap by at least 0.21 eV. Without it there is none, as they overlap by at least 0.25 eV. The two overlaps come from different k-points, so a change in them needn't all be the coupling's."]}, "run_times": {"relaxation_and_ground_state": ["The learned potential PET-MAD, first guess at the structure, which DFT may not use (8 atoms): 13 s on 4 vCPUs (AMD EPYC).", "r²SCAN+rVV10 single point, 2 runs (8 atoms): 29 s (108 k-points, light settings) and 76 s (32 k-points, spin-polarised) on 4 vCPUs (Intel Xeon).", "r²SCAN+rVV10 single point (8 atoms, 108 k-points, spin-polarised, light settings): 18 s on 16 vCPUs (Intel Xeon).", "r²SCAN+rVV10 relaxation, 2 runs (8 atoms): 35 s (240 k-points, 2 steps) and 2.1 min (120 k-points, 11 steps) on 16 vCPUs (Intel Xeon).", "r²SCAN+rVV10 single point with band energies, 2 runs (8 atoms, 120 k-points): 25 s (bands at 118 k-points) and 85 s (bands at 356 k-points) on 16 vCPUs (Intel Xeon).", "r²SCAN+rVV10 single point with band energies (8 atoms, 120 k-points, bands at 15 k-points): 49 s on 4 vCPUs (Intel Xeon).", "r²SCAN+rVV10 single point with density of states (8 atoms, 75 k-points, 600-point k-mesh for the density of states): 28 s on 16 vCPUs (Intel Xeon).", "r²SCAN+rVV10+SOC single point with density of states (8 atoms, 75 k-points, 600-point k-mesh for the density of states): 2.4 min on 16 vCPUs (Intel Xeon).", "r²SCAN+rVV10+SOC single point with band energies (8 atoms, 75 k-points, bands at 13 k-points): 61 s on 16 vCPUs (Intel Xeon).", "Together these used 2.5 vCPU-hours."]}}